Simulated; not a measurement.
{"title": "Diffusion of Au through Nb₄N₃, as an interstitial", "series": ["Au in conducting nitrides, between the sites", "Guests in Nb₄N₃, between the sites"], "method": "Plane-wave PAW DFT in our DFT code, in a neutral periodic cell of the ideal crystal, of fixed size, at 0 K, with no zero-point energy or spin–orbit coupling. The learned potentials PET-MAD-S 1.6 and PET-OMat-S 1.0 proposed starting structures, and give none of the values. r²SCAN relaxed them with quicker settings: a 2×2×2 k-mesh, a smearing of 0.2 eV, coarser grids, larger cores for a host's late metals, and plane waves that fade out around 390 eV. r²SCAN's energies are single points at those structures, on a 6×6×6 mesh (interpolated from a coarser one) with that cutoff at 510 eV and a search for lower electronic and magnetic states, and are extrapolated from a smearing of 0.1 eV to none. PBEsol, RPBE and optB86b-vdW gave single points on the coarse mesh, with spin only where r²SCAN has moments and with those structures stretched to each one's own lattice, and take r²SCAN's correction for the mesh.", "search": "As the barrier was high, each potential first led a narrow search of its own. Since a low form had been set aside, a wider search let a displaced atom go about 6.1 Å from the guest, in place of 4.7. That one is kept, and with the quicker settings its highest saddle lay 0.53 eV lower in r²SCAN. In it the potential found 23 forms and tried 77 paths between them. Over all the searches, r²SCAN made 67 relaxations, screened the saddles that could matter by single points, and made 31 climbing-image elastic bands, from bent starts. No saddle's vibrations were calculated. The search lets the guest push out a host atom that stays near, but adds no other defect to the ideal crystal. This is diffusion through the perfect lattice, while in a real film grain boundaries are often much faster.", "definitions": "The migration barrier is the highest saddle of the lowest path found on which the guest can travel without end, over the defect's lowest form. The highest saddle over the guest's own element is the solution energy plus the barrier. The guest comes from face-centred cubic Au. A relaxation volume is by how much the defect would swell the crystal at a fixed shape (which the bulk modulus also assumes), and directions are on the conventional cell's three axes.", "known_errors": "Interstitials' barriers in compounds haven't been checked against measurements. In tests, a final mesh 1.6 times as dense moved 9 barriers by 0.01 eV on average (0.4% of their size, and 0.03 eV at most), and 21 vacancies' formation energies by 0.03 eV on average (1.4% of their size, and 0.13 eV at most). Cells of twice the size moved 14 barriers by 0.09 eV on average (3.0% of their size, and 0.39 eV at most), and 12 vacancies' formation energies by 0.07 eV on average (2.3% of their size, and 0.29 eV at most). VASP in our DFT code's place moved 7 barriers by 0.01 eV on average (0.3% of their size, and 0.02 eV at most), and 4 vacancies' formation energies by 0.01 eV on average (0.3% of their size, and 0.02 eV at most). The search can miss a lower path or form. Of 53 routes that a test searched again, twice as hard and with other potentials, 4 ended with a saddle or a resting form over 0.1 eV lower, and 2 with one that much higher, by up to 23% of the barrier. ", "host": {"name": "Nb₄N₃", "structure": "Nb₄N₃ type, which is rock salt with ordered vacancies on a quarter of the nitrogen sites", "space_group": "I4/mmm (139)", "r²SCAN lattice constants, Å": [4.396, 4.396, 8.615], "r²SCAN bulk modulus, GPa": 299, "supercell": "112 sites, at least 12.31 Å from their images", "formation energy, eV per atom": {"r²SCAN": -1.13, "PBEsol": -1.17, "RPBE": -0.84, "optB86b-vdW": -1.16}, "r²SCAN mean Bader charges, e": {"Nb": 1.36, "N": -1.82}, "r²SCAN chemical potentials, in eV from the pure elements'": {"Nb-rich (where N vacancies cost nothing)": {"Nb": -0.1, "N": -2.51}, "N-rich (where Nb vacancies cost nothing)": {"Nb": -1.73, "N": -0.34}}}, "values": {"migration barrier, eV": {"r²SCAN": 3.42, "PBEsol": 3.67, "RPBE": 3.3, "optB86b-vdW": 3.55}, "solution energy, eV": {"r²SCAN": 5.25, "PBEsol": 5.06, "RPBE": 5.08, "optB86b-vdW": 4.96}, "highest saddle over the guest's own element, eV": {"r²SCAN": 8.67, "PBEsol": 8.73, "RPBE": 8.38, "optB86b-vdW": 8.51}, "directions": "That barrier is for travel within the (0 0 1) plane or any equivalent.", "migration barrier in all three dimensions (an upper bound), eV": {"r²SCAN": 4.0, "PBEsol": 4.41, "RPBE": 3.87, "optB86b-vdW": 4.25}, "agreement": "r²SCAN, PBEsol, RPBE and optB86b-vdW put the migration barrier from 3.30 to 3.67 eV, a spread of 11% of r²SCAN's value."}, "rates": {"about": "Each is log₁₀ of a rate in s⁻¹, as ν exp(−E/kT) with that functional's energy. ν is 11 THz, the frequency in a sine-shaped well of the limiting hop's r²SCAN height, length and mass. That leaves out the entropy and the number of equivalent hops, which can add two or more decades, and an error of 0.1 eV is 0.75 decades at 400 °C.", "one interstitial's passages over the highest saddle": {"100 °C": {"r²SCAN": -33.2, "PBEsol": -36.5, "RPBE": -31.5, "optB86b-vdW": -34.9}, "400 °C": {"r²SCAN": -12.6, "PBEsol": -14.4, "RPBE": -11.6, "optB86b-vdW": -13.5}, "800 °C": {"r²SCAN": -3.0, "PBEsol": -4.2, "RPBE": -2.4, "optB86b-vdW": -3.6}}}, "the lowest form, in r²SCAN": {"form": "The guest lies off the sites, 2.08 Å from the nearest.", "guest's nearest atoms' distances, Å": {"Nb": [2.45, 2.45, 2.5, 2.51, 2.51, 2.51], "N": [3.09, 3.09, 3.09, 3.09, 3.09, 3.09, 3.09, 3.09, 3.12, 3.12, 3.12, 3.12]}, "guest's Bader charge, e": -1.1, "guest's Bader volume, Å³": 18.1, "guest's moment, μB": 0.0, "relaxation volume, Å³": 18.3, "atoms around the guest (x y z from it, Å)": "Nb -0.01 0.01 2.45; Nb -0.01 -0.01 -2.45; Nb 2.50 0.00 0.00; Nb 0.00 2.51 0.00; Nb 0.00 -2.51 0.00; Nb -2.51 0.00 0.00; N 2.21 0.00 2.16; N 2.21 0.00 -2.16; N 0.00 2.21 2.15; N 0.00 2.21 -2.16; N 0.00 -2.21 -2.15; N 0.00 -2.21 2.16; N -2.21 0.00 2.16; N -2.21 0.00 -2.16; N 2.20 2.21 0.00; N 2.20 -2.21 0.00; N -2.21 2.21 0.00; N -2.21 -2.21 0.00"}, "the highest saddle, in r²SCAN": {"on a hop in which": "an atom of N moves 3.08 Å", "that atom's nearest atoms' distances, Å": {"Nb": [1.9, 1.9, 2.16]}, "guest's nearest atoms' distances, Å": {"Nb": [2.46, 2.48, 2.51, 2.51, 2.53, 2.58], "N": [2.96, 3.02, 3.04, 3.06, 3.08, 3.15, 3.16, 3.17]}, "guest's Bader charge, e": -1.18, "guest's Bader volume, Å³": 19.0, "guest's moment, μB": 0.0, "relaxation volume, Å³": 25.6, "atoms around the guest (x y z from it, Å)": "Nb -0.35 0.10 -2.43; Nb 2.47 0.03 0.19; Nb -0.16 0.06 2.50; Nb -0.17 -2.50 0.16; Nb -0.15 2.52 0.10; Nb -2.58 0.01 0.13; N -0.14 -2.13 -2.05; N 2.06 -2.20 0.25; N 2.07 2.22 0.12; N -0.16 2.24 -2.07; N 2.07 0.03 2.29; N -2.41 0.03 -2.02; N -0.15 -2.18 2.28; N -0.13 2.24 2.24; N -2.35 -2.19 0.10; N -2.33 2.23 0.09; N -2.34 0.03 2.25"}, "path": {"about": "Energies here are r²SCAN's with the quicker settings, over form A, which is the lowest with the final ones. These hops can be repeated without end, and each round advances the guest by 4.4 Å along [0 1 0] on average.", "forms": {"A": {"energy, eV": 0.0, "form": "The guest lies off the sites, 2.08 Å from the nearest."}, "B": {"energy, eV": 1.05, "form": "The guest lies off the sites, 2.02 Å from the nearest. Empty or shared site: N (3.0 Å from the guest). An atom of N (5.2 Å from the guest) lies off the sites, 2.15 Å from an atom of Nb."}, "C": {"energy, eV": 1.73, "form": "The guest is on a site of N, 0.05 Å from its centre. An atom of N (3.1 Å from the guest) lies off the sites, 2.14 Å from an atom of Nb."}}, "hops": [{"from": "A", "to": "B", "in which": "an atom of N moves 3.08 Å", "top, eV": 3.53}, {"from": "B", "to": "C", "in which": "the guest moves 2.92 Å", "top, eV": 3.54}, {"from": "C", "to": "B", "in which": "the guest moves 2.92 Å", "top, eV": 3.54}, {"from": "B", "to": "A", "in which": "an atom of N moves 3.08 Å", "top, eV": 3.53}]}, "run_times": ["r²SCAN relaxation of the perfect supercell, in our DFT code (112 atoms): 61 s on 16 vCPUs (AMD EPYC).", "r²SCAN single points at the full cutoff, on the fine mesh with a search for lower electronic states, and on the coarse mesh, in our DFT code (112 atoms): 877 s on 16 vCPUs (AMD EPYC).", "single points in PBEsol, RPBE, optB86b-vdW, in our DFT code (112 atoms): 143 s on 8 vCPUs (AMD EPYC).", "relaxations of a reference crystal or molecule in each functional, in our DFT code, 8 runs (1 to 7 atoms): 7 to 106 s each on 8 vCPUs (AMD EPYC, Intel Xeon).", "a search for forms and paths with the learned potential PET-OMat-S 1.0, which only proposes structures, 2 runs (113 atoms): 1,083 to 2,252 s each on 8 vCPUs (AMD EPYC, Intel Xeon).", "a stretch of the search for the lowest path, which is many r²SCAN relaxations and elastic bands, in our DFT code, 3 runs (113 atoms): 264 to 296 s each on one H100.", "a search for forms and paths with the learned potential PET-MAD-S 1.6, which only proposes structures (113 atoms): 4,254 s on 8 vCPUs (AMD EPYC).", "r²SCAN single points at the full cutoff, on the fine mesh with a search for lower electronic states, and on the coarse mesh, in our DFT code, 6 runs (113 atoms): 40 to 46 s each on one H100.", "single points in PBEsol, RPBE, optB86b-vdW, in our DFT code (113 atoms): 36 s on one H100."]}